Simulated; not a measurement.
{"material": "amorphous Si₅₃Ta₄₁Ti₆ oxynitride with 9% N", "family": "silicate, aluminate and oxynitride glasses", "design": {"Al": 0, "Mg": 0, "Sr": 0, "La": 0, "Y": 0, "Sc": 0, "Ta": 41, "Ti": 6, "nitrogen": 9}, "nominal_atomic_percent": {"Si": 17.04, "Ta": 13.18, "Ti": 1.93, "O": 61.74, "N": 6.11}, "method": "One small cell of this glass, which a learned potential quenched from the melt. r²SCAN in the DFT code relaxed the atoms without spin, in a cell whose volume the potential had set, and HSE06 was run on the result. A gap lies between a cell's highest filled and lowest empty levels at Γ, so tail and defect states count. The formation energy is from the elements' crystals and O₂ and N₂ molecules, with no correction. The quench is many orders of magnitude faster than any real melt's, and the glass has no hydrogen or pores, so a deposited film may be denser or lighter. This composition may crystallise, unmix or lose nitrogen when it is really melted.", "check_against_measurements": "None of these values has been checked against measurements.", "atoms_in_the_cell": {"N": 5, "O": 50, "Si": 13, "Ta": 11, "Ti": 2}, "shows_crystalline_order": false, "formation_energy_ev_per_atom": -2.725, "r2scan_gap_ev": 2.859, "hse06_gap_ev": 3.873, "relaxation": {"converged": true, "steps": 7, "energy_change_ev": -0.261, "largest_force_left_ev_per_angstrom": 0.048}, "structure_from_the_learned_potential": {"cubic_cell_side_angstrom": 10.781, "positions_angstrom": {"N": [[3.612, 9.239, 3.582], [9.004, 5.762, 1.808], [2.937, 3.428, 2.275], [4.604, 8.038, 1.509], [0.456, 2.015, 1.872]], "O": [[6.916, 3.405, 6.327], [10.004, 1.923, 9.401], [9.804, 6.885, 10.346], [8.979, 5.236, 7.532], [1.647, 7.879, 0.897], [7.848, 6.091, 5.611], [5.25, 9.704, 7.145], [9.003, 8.078, 3.847], [3.112, 8.491, 6.24], [6.668, 7.173, 2.766], [1.145, 4.902, 0.524], [7.22, 6.564, 10.756], [4.637, 6.022, 10.002], [2.814, 0.413, 5.398], [6.214, 2.428, 2.994], [1.188, 9.968, 2.855], [10.437, 10.526, 0.322], [2.01, 5.358, 3.991], [8.179, 9.947, 6.286], [9.732, 7.737, 6.496], [0.977, 7.714, 4.552], [1.066, 5.787, 6.392], [4.499, 2.423, 6.211], [9.381, 10.725, 3.801], [1.478, 6.831, 8.877], [3.876, 0.315, 8.91], [7.689, 7.637, 7.981], [9.59, 3.001, 6.858], [3.095, 5.109, 7.953], [8.531, 2.447, 4.459], [7.258, 4.634, 3.808], [0.62, 4.409, 8.616], [9.468, 10.114, 8.762], [2.312, 1.951, 7.503], [6.593, 10.16, 9.168], [8.826, 4.449, 10.073], [5.6, 4.826, 1.758], [4.896, 6.974, 7.535], [5.993, 1.559, 8.022], [0.434, 10.045, 5.683], [5.489, 8.053, 5.145], [6.497, 10.324, 3.403], [2.369, 3.008, 4.975], [3.209, 10.642, 0.803], [8.569, 1.094, 1.758], [10.069, 5.44, 4.494], [4.573, 4.354, 4.12], [5.41, 4.252, 8.148], [1.215, 0.186, 9.087], [2.482, 2.268, 10.15]], "Si": [[0.812, 6.097, 4.819], [5.65, 2.928, 7.211], [4.557, 5.625, 8.401], [4.699, 8.273, 6.562], [2.487, 1.178, 8.932], [10.451, 0.356, 9.577], [5.863, 4.023, 3.18], [8.556, 6.695, 6.968], [1.556, 5.509, 7.872], [2.965, 4.023, 3.834], [8.676, 5.814, 0.17], [5.365, 0.073, 8.333], [2.962, 1.915, 6.005]], "Ta": [[10.49, 0.355, 2.115], [8.531, 4.001, 5.661], [8.376, 6.294, 3.436], [5.564, 6.478, 0.843], [9.582, 9.238, 5.248], [7.664, 1.174, 3.325], [2.127, 9.425, 4.904], [0.834, 6.6, 10.62], [1.756, 3.081, 0.964], [5.495, 8.7, 3.344], [2.852, 9.217, 1.736]], "Ti": [[9.753, 3.637, 8.633], [7.925, 9.467, 8.097]]}}, "structure_relaxed_by_dft": {"cubic_cell_side_angstrom": 10.781, "positions_angstrom": {"N": [[3.642, 9.278, 3.581], [8.994, 5.821, 1.773], [2.967, 3.385, 2.257], [4.583, 8.041, 1.526], [0.513, 2.009, 1.97]], "O": [[6.854, 3.461, 6.316], [10.079, 1.928, 9.431], [9.792, 6.899, 10.288], [9.06, 5.247, 7.465], [1.581, 7.903, 0.828], [7.817, 6.096, 5.632], [5.233, 9.686, 7.157], [9.0, 8.098, 3.843], [3.129, 8.452, 6.203], [6.674, 7.179, 2.701], [1.14, 4.92, 0.551], [7.2, 6.595, 10.753], [4.613, 6.02, 9.996], [2.789, 0.367, 5.456], [6.215, 2.452, 3.009], [1.19, 9.971, 2.863], [10.428, 10.576, 0.368], [1.987, 5.281, 3.965], [8.151, 9.975, 6.336], [9.719, 7.77, 6.451], [1.08, 7.662, 4.511], [1.068, 5.762, 6.375], [4.481, 2.398, 6.217], [9.323, 10.767, 3.823], [1.484, 6.792, 8.864], [3.92, 0.328, 8.926], [7.738, 7.636, 7.998], [9.458, 2.972, 6.909], [3.093, 5.074, 7.923], [8.533, 2.519, 4.452], [7.236, 4.684, 3.794], [0.624, 4.379, 8.613], [9.519, 10.114, 8.793], [2.326, 1.937, 7.54], [6.632, 10.166, 9.143], [8.815, 4.48, 10.041], [5.551, 4.851, 1.785], [4.901, 6.948, 7.516], [6.027, 1.549, 7.99], [0.418, 10.0, 5.624], [5.525, 8.067, 5.135], [6.53, 10.307, 3.345], [2.354, 2.938, 4.971], [3.145, 10.574, 0.808], [8.589, 1.243, 1.8], [10.06, 5.475, 4.491], [4.549, 4.318, 4.142], [5.396, 4.233, 8.17], [1.257, 0.16, 9.13], [2.501, 2.265, 10.18]], "Si": [[0.823, 6.071, 4.794], [5.622, 2.923, 7.217], [4.542, 5.609, 8.399], [4.713, 8.259, 6.548], [2.518, 1.172, 8.975], [10.495, 0.358, 9.603], [5.85, 4.036, 3.199], [8.581, 6.711, 6.948], [1.548, 5.481, 7.853], [2.953, 3.964, 3.837], [8.659, 5.842, 0.134], [5.393, 0.067, 8.325], [2.948, 1.873, 6.035]], "Ta": [[10.505, 0.385, 2.156], [8.489, 4.051, 5.698], [8.378, 6.318, 3.406], [5.546, 6.484, 0.854], [9.538, 9.281, 5.235], [7.677, 1.219, 3.342], [2.14, 9.397, 4.878], [0.814, 6.585, 10.594], [1.747, 3.082, 0.977], [5.509, 8.711, 3.328], [2.817, 9.163, 1.743]], "Ti": [[9.757, 3.614, 8.651], [7.984, 9.461, 8.117]]}}, "run_times": ["a learned potential's quench at 7 K/ps in LAMMPS, 4 melts to a run, 4 runs (398 to 401 atoms): 3,429 to 3,519 s each on 4 vCPUs (AMD EPYC).", "a learned potential's quench of 6 small cells in LAMMPS (81 atoms): 168 s on 4 vCPUs (AMD EPYC).", "r²SCAN relaxation, 6 runs (81 to 84 atoms): 44 to 322 s each on 16 vCPUs (AMD EPYC, Intel Xeon).", "r²SCAN single point, 6 runs (81 to 84 atoms): 7 to 12 s each on 16 vCPUs (AMD EPYC, Intel Xeon).", "HSE06 single point, 6 runs (81 to 84 atoms): 19 to 38 s each on 16 vCPUs (AMD EPYC, Intel Xeon)."]}